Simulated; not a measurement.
{"reaction": "HfCpCl3 + HOSiH2OSiH2OH → Hf(OSiH2OSiH2OH)CpCl2 + HCl", "site": "HOSiH2OSiH2OH stands for a pair of neighbouring silanols. The surface is silica.", "what": "Exchange. It breaks Hf–Cl and H–O, and makes Hf–O and H–Cl.", "abbreviations": {"Cp": "cyclopentadienyl, C5H5"}, "about": "In area-selective deposition, unwanted growth often starts at a few sites or flaws of the surface that should stay bare. This is one first reaction at such a site, of a precursor, a fragment of one, an inhibitor, a co-reactant or a by-product. The second reactant is a small molecule that stands for one site of a surface, and its other groups only cap the bonds that would go on into the solid. It's free in the gas, so it lacks the solid's stiffness, crowding and neighbouring sites, and a cap that bends round and binds can set a value or a trend. Each molecule is taken as a monomer, though some dimerise, as many of Al's do. The entropies and rates are those of two free molecules, so they don't give a chance of sticking to a surface. The reaction was listed by rule, so the same pair may react faster in another way, and its molecules may never have been made. A complex may be held by a cap, and needn't be the lowest. Formulas show which atoms were joined at the start, and no multiple bonds.", "method": {"program": "PySCF 2.15.1, in Gaussian basis sets with density fitting. Elements beyond Kr have scalar-relativistic core potentials, and lighter ones no relativity.", "search": "The learned potential OrbMol-v2 searched each molecule's shapes, conformers and spins. It sought the path from random guesses with the bonds half made, and by drawing the free molecules together, and followed each saddle down on both sides. Isomers of one complex are taken to interconvert freely.", "structures": "The lowest few forms of each molecule and the lowest path's saddles were relaxed in ωB97X-D3(BJ), in def2-TZVP with def2-SVP on C and H. So were that path's intermediates, and the reactants' complex and the deepest one where the potential binds them by over 34 kJ/mol, in one whole spin. That functional also gave the harmonic vibrations (by finite differences), the dipoles, the Mayer bond orders and the Hirshfeld charges, whose free atoms are spherical, spin-restricted Hartree–Fock ones.", "energies": "Single points on those structures in def2-TZVPD, with no counterpoise correction. ωB97M-V is the main method, and each molecule has the spin that is lowest in it. Open shells are unrestricted, and so is a singlet saddle, pair's complex or molecule with a partly filled d shell, where ωB97X-D3(BJ) finds that lower. Those states were tested for stability only in that functional, from which the others start. The d⁰ molecules of Cr, Ru and Os were tested too, unless a doubt says otherwise, but are taken as open shells only where all four functionals prefer that by 8 kJ/mol or more, since exact exchange favours it. Other singlet molecules are restricted and untested. r²SCAN has no exact exchange, and usually puts barriers too low. Spin–orbit coupling is left out, but for the levels of free O, OH and halogen atoms, which are from separate first-order PBE0 runs in our DFT code.", "thermal_terms": "Ideal gases at 1 bar, of rigid rotors with unscaled harmonic vibrations, each in one conformer. The entropy of modes under about 100 cm⁻¹ is damped by Grimme's formula. All the methods share these terms.", "rates": "Transition-state theory from the free reactants over each saddle, with Eckart's tunnelling. That is in series with their meeting, as hard spheres 5 Å across, and with the products' parting, by detailed balance with such a meeting (or for a single product, with its falling apart at kT/h). They're forward rates, in the limit of high pressure, with any complex in a steady state. An error of 10 kJ/mol changes one eightfold at 300 °C. The shared entropies' error can be tenfold too, and isn't in the spread."}, "known_errors": ["Against measurements on small molecules, ωB97M-V missed three of our five marks. Its reaction enthalpies are off by 7 kJ/mol on average (8%) in 27 cases with no transition metal, which passed, and by 20 (24%) in 14 with one, which missed. Its 16 rates of abstraction are off threefold on average, which passed. Its 12 other rates are off twentyfold, and their changes between like cases by 106%, which missed. The worst are its only two of transition metals: Ti(NMe2)4 with NH3 is ten million times too slow, for no known reason, and Fe(CO)4 with H2, which changes spin, 20,000 times too fast. Its 20 activation energies are off by 7 kJ/mol (42%), which missed. In that order CCSD(T), which lacks that Ti case, is off by 6%, 16%, elevenfold, eightfold and 21%. Four more cases have no calculated rate. Nearly all the rates are of silanes and germanes, and none is of Mo, W, Ru, Rh or Ir, nor of an exchange between centres, a silylation, an addition to an oxo or a transfer of O.", "In 47 random cases with a rate, most of them small, a separate search from other random starts gave one over ten times higher in 1 (2%), by 300,000 times, and over ten times lower in 2.", "DFT refines only the potential's lowest saddle for a stage, unless that fails. ", "No site's model was checked against a measurement on a surface. So a small difference between two sites may be chance."], "molecules": {"HfCpCl3": {"spin": "singlet", "reacting_bonds": ["Hf–Cl 2.35 Å, order 1.10"], "charges_e": ["Hf +0.56"], "dipole_D": 4.32, "symmetry_number": 1}, "HOSiH2OSiH2OH": {"spin": "singlet", "reacting_bonds": ["H–O 0.97 Å, order 0.93"], "dipole_D": 2.44, "symmetry_number": 1}, "Hf(OSiH2OSiH2OH)CpCl2": {"search": "This form is from a further search, which drew its ligands' loose donor atoms to the metal. It's 5 kJ/mol under the first search's in ωB97M-V, from which the path was sought.", "spin": "singlet", "reacting_bonds": ["Hf–O 1.97 Å, order 0.94"], "charges_e": ["Hf +0.62"], "dipole_D": 5.23, "symmetry_number": 1}, "HCl": {"spin": "singlet", "reacting_bonds": ["H–Cl 1.28 Å, order 0.99"], "dipole_D": 1.26, "symmetry_number": 1}}, "reaction_enthalpy_at_298_K_kJ_mol": {"ωB97M-V": -25.5, "PW6B95-D3(BJ)": -23.7, "PBE0-D3(BJ)": -14.3, "r²SCAN-D4": -18.6, "range": "11.2 kJ/mol, 55% of their mean size", "signs": "agree"}, "of_which_zero_point_kJ_mol": -8.0, "reaction_entropy_at_298_K_J_mol_K": -71.1, "ωB97M-V_reaction_free_energy_at_1_bar_kJ_mol": {"100 °C": 1.2, "200 °C": 8.3, "300 °C": 15.5, "400 °C": 22.5}, "paths": [{"whole_spin": "singlet", "tries": 224, "path": "The lowest found. A lower one may exist.", "stages": [{"imaginary_mode_cm-1": "74i", "enthalpy_over_the_free_reactants_at_298_K_kJ_mol": {"ωB97M-V": -41.6, "PW6B95-D3(BJ)": -43.6, "PBE0-D3(BJ)": -32.4, "r²SCAN-D4": -36.9, "range": "11.2 kJ/mol, 29% of their mean size", "signs": "agree"}, "of_which_zero_point_kJ_mol": -1.4, "entropy_at_298_K_J_mol_K": -239.6, "parting": ["Hf–Cl 2.91 Å, order 0.40", "H–O 1.59 Å, order 0.12"], "forming": ["Hf–O 2.07 Å, order 0.69", "H–Cl 1.35 Å, order 0.80"], "other_bonds_between_the_two": ["Hf–O 2.33 Å, order 0.36"], "charge_on_the_first_reactants_atoms_e": 0.05, "structure_Å": "Hf 0.00 0.00 0.00; C -1.40 -1.34 -1.59; H -1.35 -2.43 -1.51; C -2.28 -0.50 -0.86; H -3.02 -0.82 -0.13; C -1.99 0.84 -1.22; H -2.47 1.73 -0.81; C -0.93 0.83 -2.15; H -0.44 1.70 -2.58; C -0.57 -0.53 -2.39; H 0.23 -0.87 -3.04; Cl -0.25 -2.13 1.21; Cl -1.69 1.01 2.14; Cl 2.18 -0.19 -0.99; O 1.33 0.13 1.91; H 1.20 -0.75 2.32; Si 2.80 0.93 2.13; H 2.96 1.14 3.58; H 3.91 0.11 1.60; O 2.65 2.34 1.36; Si 1.51 3.00 0.36; H 2.08 3.15 -0.99; H 1.14 4.32 0.93; O 0.20 2.04 0.34; H -0.88 1.88 1.50"}], "lowest_complexes_found": [{"what": "the reactants' complex", "enthalpy_over_the_free_reactants_at_298_K_kJ_mol": {"ωB97M-V": -96.3, "PW6B95-D3(BJ)": -98.3, "PBE0-D3(BJ)": -82.5, "r²SCAN-D4": -81.8, "range": "16.5 kJ/mol, 18% of their mean size", "signs": "agree"}, "entropy_at_298_K_J_mol_K": -234.1, "parting": ["Hf–Cl 2.51 Å, order 0.84", "H–O 0.97 Å, order 0.87"], "forming": ["Hf–O 2.37 Å, order 0.35", "H–Cl 2.34 Å, order 0.06"], "other_bonds_between_the_two": ["Hf–O 2.34 Å, order 0.34"], "charge_on_the_first_reactants_atoms_e": -0.21}]}], "rates": {"°C": [100, 200, 300, 400], "log10_rate_constant_cm3_per_molecule_and_s": {"ωB97M-V": [-13.1, -14.1, -14.7, -15.1], "PW6B95-D3(BJ)": [-12.8, -13.9, -14.5, -15.0], "PBE0-D3(BJ)": [-14.4, -15.1, -15.6, -15.8], "r²SCAN-D4": [-13.7, -14.6, -15.1, -15.5], "range": [1.6, 1.2, 1.1, 0.8]}, "ωB97M-V_log10_chance_per_collision": [-3.5, -4.5, -5.2, -5.6], "ωB97M-V_limited_at_300_°C_by": "a saddle", "ωB97M-V_tunnelling_factor_at_the_highest_saddle": [1.0, 1.0, 1.0, 1.0]}, "doubts": ["Some of these results are doubtful; see the notes after them."], "notes_on_the_results": {"doubts": ["In the product the new group has bent back and binds the metal again (Hf–O 2.38 Å, order 0.31), which lowers its enthalpy and entropy. A surface may not allow that, unless it's by a neighbouring group of the site itself.", "The proton passes straight from the first OH. ", "The highest saddle is also held by another of the model's groups (Hf–O 2.33 Å, order 0.36). Unless that is a neighbouring group of the site itself, a surface may not offer it, so the saddle may lie too low.", "Its highest saddle lies below the free reactants in electronic energy, where transition-state theory overstates the rate. No barrier was sought on the way into the complex before it."]}, "run_times": ["search over shapes, conformers and spins, with the learned potential OrbMol-v2, 4 runs (2 to 23 atoms): 10 to 122 s each on 4 vCPUs (AMD EPYC, Intel Xeon).", "ωB97X-D3(BJ) relaxations and vibrations, and single points in four functionals, in PySCF, 2 runs (11 to 14 atoms): 267 to 1,043 s each on 8 vCPUs (AMD EPYC).", "ωB97X-D3(BJ) relaxations and vibrations, and single points in four functionals, in PySCF, 2 runs (23 atoms): 2,849 to 4,021 s each on 16 vCPUs (AMD EPYC, Intel Xeon).", "ωB97X-D3(BJ) relaxations and vibrations, and single points in four functionals, in PySCF (2 atoms): 8 s on 4 vCPUs (AMD EPYC).", "search for a reaction's path, with the learned potential OrbMol-v2, 2 runs (25 atoms): 489 to 932 s each on 16 vCPUs (AMD EPYC, Intel Xeon).", "ωB97X-D3(BJ) saddle search and vibrations, and single points in four functionals, in PySCF (25 atoms): 3,078 s on 32 vCPUs (AMD EPYC).", "ωB97X-D3(BJ) relaxation of a complex, its vibrations, and single points in four functionals, in PySCF (25 atoms): 2,599 s on 32 vCPUs (AMD EPYC).", "search for forms with a further donor on the metal, with the learned potential OrbMol-v2 (23 atoms): 73 s on 8 vCPUs (Intel Xeon)."]}